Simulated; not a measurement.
{"formula": "Ti3Rh", "space_group": "Immm", "property": "a calculation that gave no result", "of": {"calculation": "magnetocrystalline anisotropy", "settings": {"functional": "r2SCAN", "self-consistent": false}}, "method": {"name": "magnetocrystalline anisotropy, for the crystal as relaxed in r²SCAN", "program": "dft"}, "caution": "The crystal's structure or ground state is in some doubt; see the notes after the results.", "structure": {"cell": {"a": 3.092, "b": 4.432, "c": 9.111}, "sites": [["Ti", "2a", 0, 0, 0], ["Ti", "4j", 0.5, 0, 0.2624], ["Rh", "2c", 0.5, 0.5, 0]], "relaxed_in": "r²SCAN", "starting_structure": "a guess, made by putting other elements into another crystal's structure, and relaxing or resizing it with learned potentials"}, "ground_state": {"method": "r²SCAN", "program": "dft", "energy_above_hull_meV_per_atom": 24, "magnetic_order": "antiferromagnetic", "kind_of_order_is_decided_in_this_method": false}, "notes_on_the_results": {"notes": ["The anisotropy is not settled, since the spins' response to spin–orbit coupling could not be solved.", "The remaining notes are on the crystal's structure and ground state.", "The magnetic order is undecided, since the lowest states are too close to rank with confidence. Only some starts reach its moments, and DFT often gives such a metal moments that the real one lacks, so this one's may not be real.", "In its magnetic order, a distortion strains the crystal by up to 0.2%, which is averaged out in the structure that is given."]}, "run_times": {"this_calculation": ["r²SCAN single point with force-theorem magnetic anisotropy, stopped by an error (8 atoms, 288 k-points, spin-polarised): 55 s on 16 vCPUs (Intel Xeon)."]}}